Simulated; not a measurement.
{"material": "F-43m VFeSb(100) on Pnnm FeAs₂(101)", "family": "junctions of semiconductors and insulators", "design": {"substrate": "FeAs2", "film": "VFeSb", "fit": 1}, "method": "One abrupt interface between two stoichiometric slabs in vacuum, at 0 K, with the film strained to the substrate. Indices are on the axes of each space group's standard setting. Each crystal was relaxed beforehand in r²SCAN+rVV10 in VASP. The learned potential PET-MAD ranked its faces and endings, and with D3 chose the arrangement, and but for magnetic metals and some other magnets set the film's thinning and inner displacements and each slab's far face, which DFT holds as they are. r²SCAN+rVV10 in our DFT code (PAW, 480 eV, dipole correction) relaxed up to 6 Å on each side of the interface, and the same atoms of each slab alone, for up to three pairs of endings. The values are those of the pair with the highest work of separation less the cost of its two cuts, which is the potential's less what the bare slabs gain in DFT. Band edges are those of the unstrained bulk crystals in HSE06, plus any spin–orbit shift from r²SCAN in VASP, lined up by the atoms' potentials in each slab's middle, and followed to the interface along any field there.", "check_against_measurements": {"summary": "The valence offsets were compared with published measurements on 103 pairs, whatever face was measured, and the conduction offsets on 40, many of them derived from measured gaps. They were 0.91 and 0.93 eV off (root mean square). Half of the valence offsets were within 0.38 eV, but 19 missed by over 1 eV, and the worst by 3.9 eV. Sorted afterwards, those with a face that is said to be made neutral by a partly filled plane, or with a warning of a field, did no better than predicting no change, and those with a gap of over 6 eV were about 1.2 eV off. The work and the dipole are unchecked. About a fifth of the library was added after this comparison: most of its magnets, ordered alloys and semimetals, every crystal of over 24 atoms, and those with Pr, Nd or a noble gas.", "properties": {"valence offset": {"bar": "missed, with a mean error in a change of 0.92 eV, against a bar of 0.35 and 1.76 for predicting no change", "least_change_taken_as_resolved": "0.95 eV"}, "conduction offset": {"bar": "missed, with a mean error in a change of 0.70 eV, against a bar of 0.35 and 1.42 for predicting no change", "least_change_taken_as_resolved": "0.95 eV"}}}, "known_limit": "Our DFT code often warns that a k-mesh, which is shifted off Γ, lacks the crystal's symmetry. For 107 bulk crystals with that warning, the HSE06 gaps were within 0.1 eV of VASP's. Its effect on the slabs is untested.", "warnings": ["FeAs₂ is taken to have no magnetic order, and so has no spin here, whether or not r²SCAN would give it a moment.", "Nothing tests how far the two crystals would react in time, or whether this interface could be grown. Other faces, endings or oxygen contents can give very different values."], "caution": "Some of these results are doubtful; see the notes after them.", "substrate": {"formula": "FeAs2", "space_group": "Pnnm", "lattice_lengths_A": [5.241, 5.952, 2.864], "face": "(101)", "cells_in_the_ending": 1, "outer_planes_before_relaxing": "As₂, Fe₂ at 0.4 Å, As₂ at 0.9 Å, As₂ at 2.5 Å", "on_the_relaxed_bare_face": "each element's outermost atom lies at a depth of 0.0 Å for As and 0.5 Å for Fe", "hse06_gap_eV": 1.32, "r2scan_rvv10_gap_without_spin_orbit_coupling_eV": 0.52, "spin_orbit_coupling_included": true, "bare_ionisation_energy_eV": 5.38, "bare_electron_affinity_eV": 4.06}, "film": {"formula": "VFeSb", "space_group": "F-43m", "lattice_lengths_A": [5.738, 5.738, 5.738], "face": "(100)", "cells_in_the_ending": 2, "outer_planes_before_relaxing": "Fe, V₂Sb₂ at 1.4 Å, Fe₂ at 2.9 Å", "on_the_relaxed_bare_face": "each element's outermost atom lies at a depth of 0.0 Å for Fe, 0.8 Å for Sb and 1.0 Å for V", "note": "The lattice lengths are the unstrained crystal's, and the bare levels the strained film's.", "hse06_gap_eV": 1.44, "r2scan_rvv10_gap_without_spin_orbit_coupling_eV": 0.6, "spin_orbit_coupling_included": true, "bare_ionisation_energy_eV": 4.81, "bare_electron_affinity_eV": 3.37}, "fit": "2 cells of VFeSb(100) on 1 of FeAs₂(101), with [001] along [010], in 35.5 Å² and 102 atoms; the film is strained by +4.1% and +3.7% in the plane and −2.1% along its normal", "values": {"valence_offset_eV": -0.25, "conduction_offset_eV": -0.13, "work_of_separation_J_per_m2": 2.93, "shortest_distance_across_A": 2.3, "interface_dipole_eV": -0.82, "alignment": "between types I and II, as the two conduction edges are nearly level"}, "standard_errors": {}, "definitions": {"valence_offset_eV": "The film's valence edge less the substrate's.", "conduction_offset_eV": "The film's conduction edge less the substrate's.", "work_of_separation_J_per_m2": "The energy to part the interface into two relaxed slabs, with the film still strained.", "shortest_distance_across_A": "The shortest distance between an atom of the substrate and one of the film.", "interface_dipole_eV": "How far joining raises the film's levels against the substrate's, from where a common vacuum level puts them."}, "search": ["the learned potential PET-MAD, with D3's dispersion, relaxed 32 placings, and has a work of separation of 2.93 J/m² for this one", "FeAs₂ ends, before relaxing and in one cell of its face, in As₂, Fe₂ at 0.4 Å, As₂ at 0.9 Å, As₂ at 2.5 Å", "VFeSb(100) is made neutral by a partly filled outer plane, and ends, before relaxing and in 2 cells of its face, in Fe, V₂Sb₂ at 1.4 Å, Fe₂ at 2.9 Å"], "other_endings": [], "bonding": "shortest distance across 2.30 Å (Fe–As, the film's atom first); contacts within 1.17 times their covalent radii and 0.7 Å of both atoms' shortest: Fe–As 5.6 per nm² at 2.30–2.72 Å, Fe–Fe 5.6 per nm² at 2.48–2.88 Å, V–As 5.6 per nm² at 2.52–2.54 Å, Sb–Fe 5.6 per nm² at 2.67–2.76 Å", "structure": {"cell_A": [[5.952, 0.0, 0.0], [0.0, 5.972, 0.0], [0.0, 0.0, 57.6]], "symbols": "As As Fe Fe As As As As Fe Fe As As As As Fe Fe As As As As Fe Fe As As As As Fe Fe As As As As Fe Fe As As As As Fe Fe As As As As Fe Fe As As As As Fe Fe As As Fe V Sb V Sb Fe Fe V Sb V Sb Fe Fe V Sb V Sb Fe Fe V Sb V Sb Fe Fe V Sb V Sb Fe Fe V Sb V Sb Fe Fe V Sb V Sb Fe Fe V Sb V Sb Fe", "substrate_atoms": 54, "positions_from_the_learned_potential_A": [[2.11, 4.21, 6.87], [0.87, 1.22, 6.88], [0.06, 5.09, 7.3], [2.92, 2.1, 7.3], [3.81, 5.94, 7.45], [5.12, 2.96, 7.45], [2.16, 2.83, 9.32], [0.82, 5.81, 9.32], [5.94, 3.64, 9.75], [2.99, 0.65, 9.75], [3.81, 4.5, 10.16], [5.12, 1.51, 10.16], [2.16, 1.44, 11.79], [0.82, 4.43, 11.79], [0.0, 2.27, 12.24], [2.98, 5.25, 12.24], [3.79, 3.09, 12.69], [5.13, 0.1, 12.69], [2.16, 0.07, 14.31], [0.82, 3.06, 14.31], [0.0, 0.89, 14.75], [2.98, 3.88, 14.75], [3.79, 1.71, 15.2], [5.13, 4.7, 15.2], [2.16, 4.67, 16.82], [0.82, 1.68, 16.82], [0.0, 5.49, 17.27], [2.98, 2.51, 17.27], [3.79, 0.34, 17.72], [5.13, 3.33, 17.72], [2.16, 3.3, 19.33], [0.82, 0.31, 19.33], [0.0, 4.12, 19.78], [2.98, 1.13, 19.78], [3.79, 4.94, 20.23], [5.13, 1.95, 20.23], [2.16, 1.92, 21.84], [0.82, 4.91, 21.84], [0.0, 2.75, 22.29], [2.98, 5.73, 22.29], [3.79, 3.57, 22.74], [5.13, 0.58, 22.74], [2.17, 0.55, 24.35], [0.81, 3.57, 24.32], [0.01, 1.38, 24.78], [2.98, 4.37, 24.8], [3.8, 2.21, 25.25], [5.14, 5.2, 25.28], [2.12, 5.07, 26.92], [0.83, 2.14, 26.77], [5.95, 5.96, 27.32], [3.0, 2.96, 27.28], [3.73, 0.72, 27.81], [5.22, 3.74, 27.83], [4.5, 4.73, 50.73], [5.77, 0.02, 49.52], [2.82, 0.45, 49.83], [3.23, 3.46, 49.53], [0.23, 3.05, 49.83], [4.5, 1.75, 48.28], [1.52, 4.74, 48.28], [0.03, 3.24, 46.93], [3.01, 3.24, 46.84], [3.01, 0.25, 46.93], [0.03, 0.26, 46.84], [4.5, 4.74, 45.47], [1.52, 1.75, 45.47], [0.03, 0.26, 44.07], [3.01, 0.26, 44.07], [3.01, 3.24, 44.07], [0.03, 3.24, 44.07], [4.5, 1.75, 42.67], [1.52, 4.74, 42.67], [0.03, 3.24, 41.26], [3.01, 3.24, 41.26], [3.01, 0.26, 41.26], [0.03, 0.26, 41.26], [4.5, 4.74, 39.86], [1.52, 1.75, 39.86], [0.03, 0.26, 38.45], [3.01, 0.26, 38.45], [3.01, 3.24, 38.45], [0.03, 3.24, 38.45], [4.5, 1.75, 37.05], [1.52, 4.74, 37.05], [0.03, 3.24, 35.65], [3.01, 3.24, 35.65], [3.01, 0.26, 35.65], [0.03, 0.26, 35.65], [4.5, 4.74, 34.24], [1.52, 1.75, 34.24], [0.06, 0.26, 32.82], [3.03, 0.27, 32.88], [3.0, 3.25, 32.82], [0.02, 3.25, 32.86], [4.46, 1.79, 31.41], [1.5, 4.77, 31.46], [0.21, 3.07, 30.12], [3.13, 3.49, 29.94], [2.87, 0.55, 30.17], [5.88, 0.16, 29.96], [1.53, 1.8, 28.95]], "relaxed_positions_A": [[2.11, 4.21, 6.87], [0.87, 1.22, 6.88], [0.06, 5.09, 7.3], [2.92, 2.1, 7.3], [3.81, 5.94, 7.45], [5.12, 2.96, 7.45], [2.16, 2.83, 9.32], [0.82, 5.81, 9.32], [5.94, 3.64, 9.75], [2.99, 0.65, 9.75], [3.81, 4.5, 10.16], [5.12, 1.51, 10.16], [2.16, 1.44, 11.79], [0.82, 4.43, 11.79], [0.0, 2.27, 12.24], [2.98, 5.25, 12.24], [3.79, 3.09, 12.69], [5.13, 0.1, 12.69], [2.16, 0.07, 14.31], [0.82, 3.06, 14.31], [0.0, 0.89, 14.75], [2.98, 3.88, 14.75], [3.79, 1.71, 15.2], [5.13, 4.7, 15.2], [2.16, 4.67, 16.82], [0.82, 1.68, 16.82], [0.0, 5.49, 17.27], [2.98, 2.51, 17.27], [3.79, 0.34, 17.72], [5.13, 3.33, 17.72], [2.16, 3.3, 19.33], [0.82, 0.31, 19.33], [0.0, 4.12, 19.78], [2.98, 1.13, 19.78], [3.79, 4.94, 20.23], [5.13, 1.95, 20.23], [2.16, 1.92, 21.84], [0.82, 4.91, 21.84], [0.0, 2.75, 22.29], [2.98, 5.73, 22.29], [3.79, 3.57, 22.74], [5.13, 0.58, 22.74], [2.17, 0.54, 24.36], [0.82, 3.57, 24.33], [0.0, 1.38, 24.78], [2.98, 4.37, 24.81], [3.79, 2.19, 25.26], [5.14, 5.19, 25.29], [2.15, 5.07, 26.93], [0.83, 2.14, 26.76], [5.96, 5.96, 27.34], [2.99, 2.95, 27.28], [3.73, 0.72, 27.83], [5.22, 3.72, 27.82], [4.49, 4.74, 50.75], [5.76, 0.03, 49.55], [2.81, 0.45, 49.85], [3.22, 3.46, 49.55], [0.23, 3.05, 49.86], [4.5, 1.75, 48.31], [1.52, 4.74, 48.3], [0.03, 3.24, 46.96], [3.01, 3.25, 46.87], [3.0, 0.26, 46.96], [0.03, 0.26, 46.87], [4.49, 4.74, 45.5], [1.51, 1.75, 45.5], [0.03, 0.26, 44.1], [3.0, 0.26, 44.1], [3.0, 3.25, 44.1], [0.03, 3.25, 44.1], [4.49, 1.75, 42.69], [1.51, 4.74, 42.69], [0.03, 3.25, 41.29], [3.0, 3.25, 41.29], [3.0, 0.26, 41.29], [0.03, 0.26, 41.29], [4.49, 4.74, 39.89], [1.51, 1.75, 39.89], [0.03, 0.26, 38.48], [3.0, 0.26, 38.48], [3.0, 3.25, 38.48], [0.03, 3.25, 38.48], [4.49, 1.75, 37.08], [1.51, 4.74, 37.08], [0.03, 3.25, 35.67], [3.0, 3.25, 35.67], [3.0, 0.26, 35.67], [0.03, 0.26, 35.67], [4.49, 4.74, 34.27], [1.51, 1.75, 34.27], [0.06, 0.26, 32.84], [3.03, 0.27, 32.9], [2.99, 3.26, 32.84], [0.01, 3.25, 32.88], [4.45, 1.8, 31.42], [1.49, 4.79, 31.51], [0.18, 3.09, 30.11], [3.09, 3.53, 29.98], [2.86, 0.61, 30.2], [5.93, 0.19, 30.0], [1.51, 1.84, 28.94]], "largest_force_eV_per_A": 0.025}, "notes_on_the_results": {"warnings": ["Alone, the slab of FeAs₂ has states deep in its gap, as a face that isn't fully reconstructed does. Its bare levels, the dipole and the work may therefore be far from a real surface's, and so may the line-up where the crystals hardly bond.", "Alone, the slab of VFeSb has states deep in its gap, as a face that isn't fully reconstructed does. Its bare levels, the dipole and the work may therefore be far from a real surface's, and so may the line-up where the crystals hardly bond.", "The joined cell has next to no gap in r²SCAN, so the offsets depend on how the states there are filled."]}, "run_times": ["structure search with the learned potential PET-MAD and D3 (102 atoms): 175 s on 16 vCPUs (AMD EPYC).", "r²SCAN+rVV10 potentials and edges of a bulk crystal in our DFT code, 2 runs (3 to 6 atoms): 7 to 11 s each on 16 vCPUs (AMD EPYC, Intel Xeon).", "HSE06 band edges of a bulk crystal in our DFT code, 2 runs (3 to 6 atoms): 8 to 13 s each on 16 vCPUs (AMD EPYC).", "r²SCAN+rVV10 relaxation of a slab in our DFT code, 3 runs (48 to 102 atoms): 95 to 349 s each on 16 vCPUs (AMD EPYC).", "r²SCAN+rVV10 single point of a slab in our DFT code, 3 runs (48 to 102 atoms): 30 to 231 s each on 16 vCPUs (AMD EPYC, Intel Xeon)."]}